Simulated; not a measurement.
{"series": "Local modes of Al_Si–C_i(0) across hosts", "what_changes": "the host", "about": "These values are gathered from the members' own records, and the series may have further members that aren't given here. A pair of members is compared in the methods that have both. The methods disagree on it if two put it in opposite orders, each by more than any stated margin, and it's otherwise too close to tell if one is within that margin. Signs are counted likewise. A percentage is null where the mean size is within the margin. Agreement between methods doesn't show that they're right.", "quantities": [{"quantity": "the harmonic wavenumber of the highest local vibrational mode of the defect's light atoms and their neighbours, in cm⁻¹", "methods_and_checks": ["Plane-wave PAW DFT in VASP, by finite displacements, in cells of 64 to 224 sites. Each method relaxes the defect itself, on one fixed lattice. A mode counts as local only outside the host's phonon bands, so a defect with none may still vibrate faster than one whose mode lies in a gap between them. Another method's value is for the mode that is highest in r²SCAN, though it may not be that method's own highest. It's r²SCAN's value times their ratio, which may be from a smaller cell or fewer k-points. A small v is a vacancy. For modes of heavier atoms, r²SCAN passed a check against 45 measured lines in semiconductors, with none in an oxide. It found no mode for one. Its harmonic values of the rest were 2.0% off on average and 9% at worst, and its changes between defects in one host were 8% off, with the right sign in 269 of the 270 that were over 3%. HSE06 was about 2% off, and PBEsol and RPBE 3 to 4% too low."], "members": [{"member": "4H-SiC", "note": "In r²SCAN it lies 88% above the host's phonon bands. The light atom with the largest share is C (50%), which is nearest to C at 1.29 Å and Si at 1.79 Å.", "r²SCAN": 1802.0, "HSE06": 1847.0, "PBEsol": 1739.0, "RPBE": 1744.0}, {"member": "silicon", "note": "In r²SCAN it lies 84% above the host's phonon bands. The light atom with the largest share is C (83%), which is nearest to Si at 1.81 Å and Si at 1.81 Å.", "r²SCAN": 954.0, "HSE06": 956.0, "PBEsol": 959.0, "RPBE": 949.0}], "agreement": {"margin": 10.0, "all methods": {"on_each_member's_sign": {"agree": 2, "disagree": 0}, "on_each_pair's_order": {"agree": 1, "disagree": 0}}, "HSE06 against r²SCAN": {"on_each_member's_sign": {"agree": 2, "disagree": 0}, "on_each_pair's_order": {"agree": 1, "disagree": 0}, "mean_difference": 23.5, "mean_absolute_difference_as_percent_of_the_mean_size": 1.7, "mean_absolute_difference_in_changes_between_members_as_percent_of_their_mean_size": 5.1}, "PBEsol against r²SCAN": {"on_each_member's_sign": {"agree": 2, "disagree": 0}, "on_each_pair's_order": {"agree": 1, "disagree": 0}, "mean_difference": -29.0, "mean_absolute_difference_as_percent_of_the_mean_size": 2.5, "mean_absolute_difference_in_changes_between_members_as_percent_of_their_mean_size": 8.0}, "RPBE against r²SCAN": {"on_each_member's_sign": {"agree": 2, "disagree": 0}, "on_each_pair's_order": {"agree": 1, "disagree": 0}, "mean_difference": -31.5, "mean_absolute_difference_as_percent_of_the_mean_size": 2.3, "mean_absolute_difference_in_changes_between_members_as_percent_of_their_mean_size": 6.2}}}]}